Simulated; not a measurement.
{"formula": "Ba2Bi2Si4O13", "space_group": "C2/c", "property": "phonon spectrum", "method": {"name": "harmonic phonons by finite displacements in r²SCAN", "program": "The DFT code for the forces and phonopy 4.13 for the interpolation, with our own scripts for the force constants and sums", "known_error": "In our tests of r²SCAN on insulators without moments, the highest optical frequency at Γ, without any longitudinal shift, was typically 1.3% from the measured one (91 crystals) and the entropy at 298 K 1.2% (62), with nine in ten within about 6 and 4%, but one soft polar mode was 30% too low."}, "notes": ["The force constants are from frozen waves at 6 distinct wavevectors, on a superlattice that is at least 10 Å across.", "The LO–TO splitting is from Born charges and ε∞ found by perturbation theory with r²SCAN.", "The optical frequencies at Γ are without the shift of the longitudinal modes.", "The sums over the modes are given whether or not the crystal survives to each temperature, and leave out anharmonicity and thermal expansion.", "An instability between the calculated wavevectors could be missed, as could a weak one to a uniform strain.", "The Debye temperature is that of a Debye spectrum with the same mean frequency, and can lie far from the usual one, which rests on the sound waves.", "The dispersion's lines are in the reciprocal axes of the conventional cell, and run from Γ up to the wave that doubles the primitive cell. A point with * is interpolated, which is least sure for the lowest branches, and can make a real mode imaginary. At ζ = 0 the longitudinal modes have their shift for that direction. Only the lowest and the highest modes are listed, and … stands for the rest.", "Wavevectors q are in the reciprocal axes of the conventional cell.", "The vibrations are calculated without spin–orbit coupling, which can shift them with such heavy atoms.", "The remaining notes are on the crystal's structure and ground state.", "With spin–orbit coupling a gap in r²SCAN is usually too narrow, so it needn't be nearer the real one than the gap without."], "caution": "The crystal's structure or ground state is in some doubt; see the notes after the results.", "values": {"has_imaginary_modes": false, "highest_frequency_cm-1": 1094, "optical_frequencies_at_gamma_cm-1": [47, 47, 50, 52, 65, 66, 75, 76, 79, 79, 84, 88, 91, 92, 93, 96, 96, 105, 107, 119, 120, 123, 125, 133, 134, 143, 143, 147, 149, 151, 159, 164, 170, 174, 176, 177, 182, 187, 189, 195, 201, 202, 204, 218, 220, 230, 233, 255, 258, 278, 282, 286, 291, 310, 312, 313, 316, 317, 330, 331, 353, 358, 359, 360, 366, 379, 393, 394, 397, 398, 403, 404, 423, 437, 439, 446, 453, 455, 456, 483, 485, 485, 491, 494, 494, 501, 531, 545, 552, 552, 556, 609, 615, 665, 690, 713, 719, 826, 829, 830, 834, 872, 877, 899, 904, 906, 921, 942, 943, 946, 948, 949, 954, 957, 958, 972, 977, 980, 994, 995, 1035, 1063, 1067], "highest_longitudinal_frequency_at_gamma_cm-1": 1094, "frequencies_at_zone_boundary_cm-1": {"q = (1, 0, 0)": [27, 46, 50, 51, 57, 58, 61, 69, 73, 74, 80, 82, 86, 88, 89, 91, 95, 98, 99, 105, 106, 110, 112, 116, 116, 123, 135, 137, 139, 139, 150, 157, 159, 159, 162, 166, 169, 171, 174, 178, 178, 191, 200, 202, 205, 212, 213, 224, 226, 234, 255, 267, 267, 278, 281, 308, 312, 317, 318, 320, 321, 328, 338, 344, 357, 359, 367, 379, 382, 392, 392, 396, 397, 420, 421, 433, 436, 439, 444, 446, 454, 462, 470, 477, 480, 480, 482, 490, 496, 514, 545, 548, 556, 563, 614, 617, 674, 675, 712, 720, 844, 846, 851, 858, 886, 888, 889, 910, 921, 935, 941, 942, 944, 946, 956, 957, 957, 964, 972, 977, 990, 990, 994, 1007, 1079, 1086], "q = (0, 0, 1/2)": [27, 27, 31, 31, 46, 46, 54, 54, 70, 70, 77, 77, 82, 82, 86, 86, 94, 94, 96, 96, 115, 115, 121, 121, 123, 123, 135, 135, 143, 143, 151, 151, 153, 153, 171, 171, 174, 174, 178, 178, 189, 189, 201, 201, 207, 207, 226, 226, 236, 236, 255, 255, 286, 286, 288, 288, 309, 309, 318, 318, 328, 328, 341, 341, 359, 359, 365, 365, 387, 387, 397, 397, 397, 397, 417, 417, 440, 440, 447, 447, 463, 463, 479, 479, 494, 494, 496, 496, 532, 532, 548, 548, 558, 558, 612, 612, 684, 684, 717, 717, 826, 826, 832, 832, 874, 874, 904, 904, 914, 914, 942, 942, 948, 948, 953, 953, 957, 957, 978, 978, 994, 994, 1035, 1035, 1067, 1067], "q = (1, 0, 1/2)": [36, 36, 50, 50, 54, 54, 67, 67, 78, 78, 82, 82, 84, 84, 92, 92, 92, 92, 103, 103, 107, 107, 113, 113, 121, 121, 134, 134, 140, 140, 156, 156, 162, 162, 163, 163, 167, 167, 171, 171, 192, 192, 197, 197, 212, 212, 215, 215, 235, 235, 258, 258, 270, 270, 299, 299, 316, 316, 319, 319, 321, 321, 342, 342, 358, 358, 370, 370, 389, 389, 394, 394, 410, 410, 429, 429, 440, 440, 441, 441, 453, 453, 477, 477, 478, 478, 490, 490, 504, 504, 546, 546, 560, 560, 615, 615, 675, 675, 716, 716, 845, 845, 855, 855, 887, 887, 896, 896, 930, 930, 939, 939, 950, 950, 953, 953, 960, 960, 976, 976, 988, 988, 1002, 1002, 1083, 1083], "q = (1/2, 1/2, 0)": [48, 56, 60, 61, 65, 69, 70, 72, 72, 76, 80, 83, 86, 86, 87, 88, 92, 96, 97, 104, 107, 110, 115, 115, 118, 118, 127, 131, 132, 138, 140, 146, 150, 153, 154, 168, 170, 176, 179, 191, 191, 201, 203, 208, 219, 224, 224, 230, 232, 236, 240, 242, 245, 249, 284, 288, 306, 313, 313, 316, 320, 332, 338, 349, 357, 359, 367, 372, 373, 384, 390, 402, 410, 412, 431, 439, 442, 442, 445, 449, 454, 463, 480, 483, 484, 486, 489, 500, 501, 502, 544, 546, 548, 554, 615, 616, 669, 674, 710, 714, 831, 834, 836, 844, 874, 882, 889, 894, 908, 915, 942, 948, 954, 956, 959, 960, 974, 980, 990, 991, 997, 1003, 1022, 1037, 1054, 1057], "q = (1/2, 1/2, 1/2)": [49, 56, 61, 63, 64, 66, 69, 72, 75, 78, 78, 82, 83, 87, 88, 91, 91, 94, 99, 102, 108, 109, 112, 117, 119, 121, 128, 132, 134, 138, 138, 143, 152, 152, 155, 167, 168, 181, 185, 188, 189, 197, 203, 209, 219, 223, 226, 228, 233, 235, 239, 241, 246, 249, 282, 295, 303, 308, 315, 319, 324, 337, 338, 343, 349, 362, 366, 367, 379, 385, 390, 402, 405, 423, 426, 435, 439, 446, 449, 451, 456, 457, 480, 484, 484, 486, 492, 498, 499, 504, 544, 545, 550, 553, 613, 619, 667, 677, 709, 714, 831, 833, 837, 844, 875, 880, 890, 894, 912, 912, 942, 949, 953, 956, 960, 960, 977, 978, 990, 991, 997, 1001, 1030, 1031, 1055, 1056]}, "dispersion_cm-1": {"(ζ, 0, 0)": {"ζ = 0": [0, 0, 0, 47, 47, 50, 52, 65, 66, 75, 76, 79, 84, 85, 88, 91, 92, "…", 995, 1000, 1035, 1067, 1087], "ζ = 1/2*": [18, 33, 45, 49, 50, 55, 58, 64, 72, 75, 77, 80, 84, 87, 89, "…", 991, 999, 1017, 1077, 1087], "ζ = 1": [27, 46, 50, 51, 57, 58, 61, 69, 73, 74, 80, 83, 86, 88, 89, "…", 990, 995, 1007, 1079, 1086]}, "(0, ζ, 0)": {"ζ = 0": [0, 0, 0, 47, 47, 50, 52, 65, 66, 76, 76, 79, 79, 84, 88, 91, 92, "…", 995, 1027, 1056, 1063, 1067], "ζ = 1/2*": [53, 54, 54, 64, 64, 67, 67, 71, 75, 78, 80, 84, 85, 86, 86, 91, "…", 1002, 1021, 1038, 1054, 1054], "ζ = 1": [27, 46, 50, 51, 57, 58, 61, 69, 73, 74, 80, 83, 86, 88, 89, "…", 990, 995, 1007, 1079, 1086]}, "(0, 0, ζ)": {"ζ = 0": [0, 0, 0, 47, 47, 51, 52, 65, 66, 75, 76, 79, 80, 84, 88, 92, 92, "…", 995, 1035, 1035, 1067, 1067], "ζ = 1/4*": [14, 15, 24, 40, 42, 51, 52, 65, 68, 70, 76, 78, 80, 82, 85, "…", 994, 995, 1035, 1035, 1067, 1067], "ζ = 1/2": [27, 27, 31, 31, 46, 46, 54, 54, 70, 70, 77, 77, 82, 82, 86, 86, 94, 94, 96, 96, 115, 115, 121, 121, 123, 123, 135, 135, 143, 143, "…", 957, 957, 978, 978, 995, 995, 1035, 1035, 1067, 1067]}}, "density_of_states": {"bin_width_cm-1": 100, "percent_of_modes": [15, 19, 11, 13, 13, 5, 3, 2, 6, 11, 3]}, "mean_frequency_cm-1": 418, "mean_frequency_by_element_cm-1": {"Ba": 97, "Bi": 107, "Si": 583, "O": 465}, "debye_temperature_of_the_mean_frequency_K": 803, "widest_gap_cm-1": 105, "branch_groups": [{"branches": 94, "range_cm-1": [0, 563], "kinetic_energy_percent": {"O": 61, "Si": 13, "Ba": 13, "Bi": 13}}, {"branches": 2, "range_cm-1": [609, 620], "kinetic_energy_percent": {"O": 57, "Si": 43}}, {"branches": 2, "range_cm-1": [662, 690], "kinetic_energy_percent": {"O": 53, "Si": 47}}, {"branches": 2, "range_cm-1": [706, 721], "kinetic_energy_percent": {"Si": 63, "O": 37}}, {"branches": 26, "range_cm-1": [826, 1094], "kinetic_energy_percent": {"O": 67, "Si": 32}}], "zero_point_energy_meV_per_atom": 77.8, "vibrational_free_energy_meV_per_atom": {"50 K": 77, "100 K": 75, "200 K": 64, "298 K": 46, "600 K": -42, "1000 K": -213}, "vibrational_entropy_J_per_K_mol_atoms": {"50 K": 2.2, "100 K": 6.5, "200 K": 14.3, "298 K": 20.7, "600 K": 34.8, "1000 K": 46.6}, "isochoric_heat_capacity_J_per_K_mol_atoms": {"50 K": 4.1, "100 K": 8.5, "200 K": 14.2, "298 K": 17.6, "600 K": 22.2, "1000 K": 23.8}, "isochoric_specific_heat_at_298_K_J_per_g_K": 0.365, "mean_on_site_force_constant_N_per_m": {"Ba": 93, "Bi": 212, "Si": 723, "O": 285}, "rms_displacement_along_one_axis_at_298_K_Å": {"Ba": 0.094, "Bi": 0.081, "Si": 0.077, "O": 0.104}, "rms_displacement_along_one_axis_at_0_K_Å": {"Ba": 0.038, "Bi": 0.032, "Si": 0.042, "O": 0.061}, "rms_displacement_by_axis_at_298_K_Å": {"Ba": {"a": 0.103, "b": 0.095, "c": 0.086}, "Bi": {"a": 0.081, "b": 0.087, "c": 0.077}, "Si": {"a": 0.079, "b": 0.075, "c": 0.074}, "O": {"a": 0.114, "b": 0.102, "c": 0.095}}}, "structure": {"cell": {"a": 13.244, "b": 5.481, "c": 17.111, "beta": 102.69}, "sites": [["Ba", "8f", 0.1763, 0.0057, 0.3273], ["Bi", "8f", 0.1205, 0.0425, 0.0777], ["Si", "8f", 0.061, 0.4435, 0.6793], ["Si", "8f", 0.1318, 0.4673, 0.4516], ["O", "4e", 0, 0.6308, 0.25], ["O", "8f", 0.0248, 0.391, 0.9044], ["O", "8f", 0.1052, 0.2819, 0.1897], ["O", "8f", 0.1083, 0.1783, 0.4555], ["O", "8f", 0.152, 0.2449, 0.6844], ["O", "8f", 0.1694, 0.4073, 0.0381], ["O", "8f", 0.2124, 0.4946, 0.8915]], "relaxed_in": "r²SCAN", "starting_structure": "a guess, made by putting other elements into another crystal's structure, and relaxing or resizing it with learned potentials"}, "ground_state": {"method": "r²SCAN", "program": "dft", "energy_above_hull_meV_per_atom": 0, "magnetic_order": "none"}, "notes_on_the_results": {"notes": ["The zone's boundary is listed only where a wave doubles the cell. The softest mode there has 50% of its kinetic energy on Bi, 23% on Ba and 21% on O, and moves the atoms mostly along b. O moves furthest.", "The remaining notes are on the crystal's structure and ground state.", "The ground state's band edges weren't searched for again with spin–orbit coupling, so its gap with that may be too wide.", "Without spin–orbit coupling, a wide gap in r²SCAN of an oxide of Bi is typically within about 10% of the measured edge of absorption."]}, "run_times": {"this_property": ["r²SCAN single point, 287 runs: from 22 s (42 atoms, 40 k-points) to 3.5 min (84 atoms, 20 k-points) on 16 vCPUs, summing to 7.7 h.", "r²SCAN DFPT permittivity and Born charges with their ground state (42 atoms, 25 k-points, further k-points of its own for the field's response): 49 s on 16 vCPUs (Intel Xeon).", "phonopy, phonon spectrum and thermal properties from given force constants (42 atoms): 18 s on 4 vCPUs (AMD EPYC).", "phonopy, phonon density of states from given force constants (42 atoms): 7 s on 4 vCPUs (AMD EPYC).", "phonopy, phonon dispersion from given force constants (42 atoms): 2 s on 4 vCPUs (AMD EPYC).", "Together these used 124 vCPU-hours."]}}